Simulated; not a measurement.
{"formula": "Ti8PtCu3", "space_group": "P4/mmm", "property": "plasma frequency and Fermi velocity", "method": {"name": "r²SCAN", "program": "The DFT code and BoltzTraP2 26.3.1", "known_error": "In our tests on 28 metals, its plasma frequencies missed the measured ones by 13% in the median and were mostly too high, most of all in the magnets Fe and FeSn, at 1.7 and 2.6 times the measured."}, "notes": ["BoltzTraP2 interpolated the bands from 288 irreducible k-points. The sums over the Fermi surface are at 300 K, without spin–orbit coupling. The plasma frequency is Drude's, unscreened. All electrons are taken to have one mean free path λ, which isn't calculated. Correlations that make electrons heavier are left out."], "structure": {"cell": {"a": 2.922, "c": 21.641}, "sites": [["Ti", "2g", 0, 0, 0.1734], ["Ti", "2g", 0, 0, 0.3328], ["Ti", "2h", 0.5, 0.5, 0.0853], ["Ti", "2h", 0.5, 0.5, 0.4204], ["Pt", "1a", 0, 0, 0], ["Cu", "1b", 0, 0, 0.5], ["Cu", "2h", 0.5, 0.5, 0.2524]], "relaxed_in": "r²SCAN", "starting_structure": "a guess, made by putting other elements into another crystal's structure, and relaxing or resizing it with learned potentials"}, "values": {"plasma_frequency_eV": 2.77, "rms_fermi_velocity_1e5_m_per_s": 3.31, "resistivity_times_mean_free_path_1e-16_ohm_m2": 23.1, "lowest_plasma_frequency_eV": 1.81, "highest_plasma_frequency_eV": 3.15, "resistivity_times_mean_free_path_along_best_axis_1e-16_ohm_m2": 17.8, "resistivity_times_mean_free_path_along_worst_axis_1e-16_ohm_m2": 55.5}, "ground_state": {"method": "r²SCAN", "program": "dft", "energy_above_hull_meV_per_atom": 52, "magnetic_order": "none"}, "notes_on_the_results": {"notes": ["The plasma frequency is 3.15 eV in the ab plane and 1.81 along c, with a root mean square of 2.77. On their own k-mesh, these sums have 0.41 states per eV and atom at the Fermi level.", "The resistivity times λ is 17.8 × 10⁻¹⁶ Ω m² in the ab plane and 55.5 along c, with a harmonic mean of 23.1."]}, "run_times": {"this_property": ["r²SCAN single point with band energies (12 atoms, 242 k-points, bands at 63 k-points): 43 s on 4 vCPUs (Intel Xeon).", "r²SCAN single point with band energies, 4 runs (12 atoms, 242 k-points): from 7 s (bands at 135 k-points) to 26 s (bands at 288 k-points) on 16 vCPUs, summing to 59 s.", "BoltzTraP2, band interpolation and Boltzmann transport, 3 runs (12 atoms, 9 bands): from 3 s (63 irreducible k-points) to 4 s (288 irreducible k-points) on 4 vCPUs (Intel Xeon), summing to 10 s.", "Together these used 19 vCPU-minutes."]}}